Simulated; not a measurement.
{"material": "P3₂21 SiO₂(01-11) on R3m GeTe(11-20)", "family": "junctions of semiconductors and insulators", "design": {"substrate": "GeTe", "film": "SiO2", "fit": 1}, "method": "One abrupt interface between two stoichiometric slabs in vacuum, at 0 K, with the film strained to the substrate. Indices are on the axes of each space group's standard setting. Each crystal was relaxed beforehand in r²SCAN+rVV10 in VASP. The learned potential PET-MAD ranked its faces and endings, and with D3 chose the arrangement, and but for magnetic metals and some other magnets set the film's thinning and inner displacements and each slab's far face, which DFT holds as they are. r²SCAN+rVV10 in our DFT code (PAW, 480 eV, dipole correction) relaxed up to 6 Å on each side of the interface, and the same atoms of each slab alone, for up to three pairs of endings. The values are those of the pair with the highest work of separation less the cost of its two cuts, which is the potential's less what the bare slabs gain in DFT. That pair's bare film is then compared, by its shape, with a table, made once beforehand, of the substrates that this library's calculations relaxed for the same cut of its face. Here the most like of them lies clearly above the lowest in a cell that tiles this one, of those with no more paired anions. So the film is also started from that lowest slab, strained to fit, and relaxed and run in the same way as the search's. It ends 0.60 J/m² lower, so the work of separation, the film's bare levels and the dipole are that film's. The field that carries the film's band edges to the interface in the joined cell is still fitted with the search's own film. Band edges are those of the unstrained bulk crystals in HSE06, plus any spin–orbit shift, lined up by the atoms' potentials in each slab's middle, and followed to the interface along any field there. The spin–orbit shifts of GeTe are HSE06's own, on that build. They're how far the whole zone's edges move, against the mean potential, when the coupling is turned on.", "check_against_measurements": {"summary": "The valence offsets were compared with published measurements on 103 pairs, whatever face was measured, and the conduction offsets on 40, many of them derived from measured gaps. They were 0.91 and 0.93 eV off (root mean square). Half of the valence offsets were within 0.38 eV, but 19 missed by over 1 eV, and the worst by 3.9 eV. Sorted afterwards, those with a face that is said to be made neutral by a partly filled plane, or with a warning of a field, did no better than predicting no change, and those with a gap of over 6 eV were about 1.2 eV off. The work and the dipole are unchecked. About a fifth of the library was added after this comparison: most of its magnets, ordered alloys and semimetals, every crystal of over 24 atoms, and those with Pr, Nd or a noble gas.", "properties": {"valence offset": {"bar": "missed, with a mean error in a change of 0.92 eV, against a bar of 0.35 and 1.76 for predicting no change", "least_change_taken_as_resolved": "0.95 eV"}, "conduction offset": {"bar": "missed, with a mean error in a change of 0.70 eV, against a bar of 0.35 and 1.42 for predicting no change", "least_change_taken_as_resolved": "0.95 eV"}}}, "known_limit": "Our DFT code often warns that a k-mesh, which is shifted off Γ, lacks the crystal's symmetry. For 107 bulk crystals with that warning, the HSE06 gaps were within 0.1 eV of VASP's. Its effect on the slabs is untested.", "warnings": ["Nothing tests how far the two crystals would react in time, or whether this interface could be grown. Other faces, endings or oxygen contents can give very different values."], "caution": "Some of these results are doubtful; see the notes after them.", "substrate": {"formula": "GeTe", "space_group": "R3m", "lattice_lengths_A": [4.177, 4.177, 10.751], "face": "(11-20)", "cells_in_the_ending": 1, "outer_planes_before_relaxing": "GeTe, GeTe at 2.1 Å", "on_the_relaxed_bare_face": "each element's outermost atom lies at a depth of 0.0 Å for Te and 0.2 Å for Ge", "hse06_gap_eV": 0.6, "r2scan_rvv10_gap_without_spin_orbit_coupling_eV": 0.55, "spin_orbit_coupling_included": true, "bare_ionisation_energy_eV": 4.65, "bare_electron_affinity_eV": 4.05}, "film": {"formula": "SiO2", "space_group": "P3_221", "lattice_lengths_A": [4.874, 4.874, 5.383], "face": "(01-11)", "cells_in_the_ending": 1, "outer_planes_before_relaxing": "O, SiO at 0.9 Å, SiO₂ at 1.3 Å, SiO at 1.7 Å", "on_the_relaxed_bare_face": "each element's outermost atom lies at a depth of 0.0 Å for O and 1.0 Å for Si", "note": "The lattice lengths are the unstrained crystal's, and the bare levels the strained film's.", "hse06_gap_eV": 7.86, "r2scan_rvv10_gap_without_spin_orbit_coupling_eV": 6.59, "spin_orbit_coupling_included": false, "bare_ionisation_energy_eV": 9.17, "bare_electron_affinity_eV": 1.31}, "fit": "3 cells of SiO₂(01-11) on 4 of GeTe(11-20), with [1-213] along [1-100], in 103.7 Å² and 250 atoms; the film is strained by +4.1% and −0.4% in the plane and −0.9% along its normal", "values": {"valence_offset_eV": null, "conduction_offset_eV": null, "work_of_separation_J_per_m2": null, "shortest_distance_across_A": 1.84, "interface_dipole_eV": null, "alignment": null}, "standard_errors": {"valence_offset_eV": null, "conduction_offset_eV": null, "interface_dipole_eV": null}, "definitions": {"valence_offset_eV": "The film's valence edge less the substrate's.", "conduction_offset_eV": "The film's conduction edge less the substrate's.", "work_of_separation_J_per_m2": "The energy to part the interface into two relaxed slabs, with the film still strained.", "shortest_distance_across_A": "The shortest distance between an atom of the substrate and one of the film.", "interface_dipole_eV": "How far joining raises the film's levels against the substrate's, from where a common vacuum level puts them.", "standard_errors": "Rough allowances for tied endings, a field in a slab, charge in r²SCAN's bands or a semimetal's gap on the k-mesh. They aren't statistical, and leave out the method's own error."}, "search": ["GeTe ends, before relaxing and in one cell of its face, in GeTe, GeTe at 2.1 Å", "SiO₂ ends, before relaxing and in one cell of its face, in O, SiO at 0.9 Å, SiO₂ at 1.3 Å, SiO at 1.7 Å", "SiO₂ is chiral, and the search may have laid it in either hand"], "other_endings": [], "bonding": "shortest distance across 1.84 Å (O–Ge, the film's atom first); contacts within 1.17 times their covalent radii and 0.7 Å of both atoms' shortest: O–Ge 1.9 per nm² at 1.84–1.85 Å, O–Te 1.0 per nm² at 2.02 Å, Si–Ge 1.9 per nm² at 2.51–2.55 Å, Si–Te 1.0 per nm² at 2.55 Å", "structure": {"cell_A": [[-4.039, 6.002, 0.0], [-13.239, -6.002, 0.0], [0.0, 0.0, 56.0]], "symbols": "Ge Te Ge Te Ge Te Ge Te Ge Te Ge Te Ge Te Ge Te Ge Te Ge Te Ge Te Ge Te Ge Te Ge Te Ge Te Ge Te Ge Te Ge Te Ge Te Ge Te Ge Te Ge Te Ge Te Ge Te Ge Te Ge Te Ge Te Ge Te Ge Te Ge Te Ge Te Ge Te Ge Te Ge Te Ge Te Ge Te Ge Te Ge Te Ge Te Ge Te Ge Te Ge Te Ge Te Ge Te O Si O O Si O O Si O O Si O O Si O O Si O O Si O O Si O O Si O O Si O O Si O O Si O O Si O O Si O O Si O O Si O O Si O O Si O O Si O O Si O O Si O O Si O O Si O O Si O O Si O O Si O O Si O O Si O O Si O O Si O O Si O O Si O O Si O O Si O O Si O O Si O O Si O O Si O O Si O O Si O O Si O O Si O O Si O O Si O O Si O O Si O O Si O O Si O O Si O O Si O O Si O O Si O O Si O O Si O", "substrate_atoms": 88, "positions_from_the_learned_potential_A": [[-4.62, 0.07, 7.52], [-8.85, 2.76, 7.25], [-6.84, -3.07, 9.13], [-6.84, -0.22, 9.32], [-4.41, 0.08, 11.59], [-8.82, 2.79, 11.51], [-10.68, 2.99, 13.58], [-6.79, -0.21, 13.58], [-4.34, -0.01, 15.66], [-8.81, 2.79, 15.66], [-10.68, 2.99, 17.75], [-6.79, -0.21, 17.75], [-4.34, -0.01, 19.84], [-8.81, 2.79, 19.84], [-10.68, 2.99, 21.93], [-6.79, -0.21, 21.93], [-4.32, 0.03, 24.15], [-8.76, 2.81, 23.92], [-6.7, -3.02, 26.08], [-6.78, -0.18, 26.15], [-4.59, -0.32, 28.17], [-8.85, 2.86, 28.0], [-0.3, 0.07, 7.52], [-4.53, 2.76, 7.25], [-6.56, 2.94, 9.13], [-2.52, -0.22, 9.32], [-0.09, 0.08, 11.59], [-4.5, 2.79, 11.51], [-6.36, 2.99, 13.58], [-2.47, -0.21, 13.58], [-4.06, 5.99, 15.66], [-4.49, 2.79, 15.66], [-6.36, 2.99, 17.75], [-2.47, -0.21, 17.75], [-4.06, 5.99, 19.84], [-4.49, 2.79, 19.84], [-6.36, 2.99, 21.93], [-2.47, -0.21, 21.93], [-17.27, -0.0, 24.1], [-4.45, 2.81, 24.0], [-6.68, 2.92, 26.24], [-2.51, -0.24, 26.37], [-12.58, -5.7, 28.71], [-4.51, 2.6, 27.95], [-13.26, 0.07, 7.52], [-13.45, -3.24, 7.25], [-2.24, 2.94, 9.13], [-15.48, -0.22, 9.32], [-13.05, 0.08, 11.59], [-13.42, -3.21, 11.51], [-2.04, 2.99, 13.58], [-15.43, -0.21, 13.58], [-12.98, -0.01, 15.66], [-13.41, -3.21, 15.66], [-2.04, 2.99, 17.75], [-15.43, -0.21, 17.75], [-12.98, -0.01, 19.84], [-13.41, -3.21, 19.84], [-2.04, 2.99, 21.93], [-15.43, -0.21, 21.93], [-13.03, -0.0, 24.08], [-13.42, -3.16, 24.0], [-15.28, -2.88, 26.19], [-15.32, -0.06, 26.12], [-12.61, 0.36, 28.29], [-13.35, -2.93, 28.24], [-8.94, 0.07, 7.52], [-9.13, -3.24, 7.25], [-11.16, -3.07, 9.13], [-11.16, -0.22, 9.32], [-8.73, 0.08, 11.59], [-9.1, -3.21, 11.51], [-10.96, -3.01, 13.58], [-11.11, -0.21, 13.58], [-8.66, -0.01, 15.66], [-9.09, -3.21, 15.66], [-10.96, -3.01, 17.75], [-11.11, -0.21, 17.75], [-8.66, -0.01, 19.84], [-9.09, -3.21, 19.84], [-10.96, -3.01, 21.93], [-11.11, -0.21, 21.93], [-8.68, 0.05, 24.02], [-9.07, -3.18, 23.93], [-10.91, -2.94, 25.98], [-11.03, -0.1, 26.04], [-8.59, -0.31, 28.4], [-9.05, -3.04, 27.9], [-6.5, 0.92, 48.75], [-6.9, 3.78, 46.76], [-3.88, 1.22, 47.88], [-8.31, 3.53, 47.45], [-5.52, 1.2, 47.61], [-2.33, -0.76, 46.98], [-8.86, -1.33, 46.81], [-2.61, 0.83, 47.04], [-5.63, 0.18, 46.27], [-2.77, 1.26, 45.47], [-6.08, 0.34, 44.76], [-7.27, 3.71, 44.83], [-7.69, 0.16, 44.56], [-8.93, 3.75, 44.3], [-5.67, 1.74, 44.08], [-5.25, -0.75, 43.87], [-8.88, -0.69, 43.92], [-2.11, 0.78, 43.07], [-8.98, -0.4, 42.34], [-2.43, 0.9, 41.49], [-6.65, 0.24, 41.3], [-4.04, 0.78, 41.24], [-8.25, 0.19, 41.04], [-4.92, -1.71, 40.93], [-1.68, -0.31, 40.73], [-5.22, -0.15, 40.64], [-8.62, -0.74, 39.78], [-5.33, 0.07, 39.04], [-8.95, -0.63, 38.19], [-2.99, 0.72, 38.01], [-7.49, 3.26, 37.95], [-4.59, 0.67, 37.74], [-8.37, 0.77, 37.64], [-8.19, -1.84, 37.44], [-1.57, 0.33, 37.35], [-4.97, -0.26, 36.48], [-1.67, 0.55, 35.75], [-5.34, -0.16, 34.92], [-9.53, -0.78, 34.54], [-6.94, -0.3, 34.69], [-8.18, 3.14, 34.38], [-4.77, 1.23, 34.33], [-4.58, -1.34, 34.14], [-8.08, -1.21, 33.97], [-1.3, 0.19, 33.23], [-7.98, -0.96, 32.36], [-1.56, 0.29, 31.66], [-5.72, 0.09, 31.44], [-3.13, 0.2, 31.31], [-7.3, -0.13, 31.15], [-8.45, 3.86, 31.08], [-8.01, 1.3, 30.95], [-4.42, -0.56, 30.71], [-7.41, -0.86, 29.71], [-9.56, -3.08, 48.75], [-9.97, -0.23, 46.76], [-6.95, -2.78, 47.88], [-11.38, -0.47, 47.45], [-8.59, -2.8, 47.61], [-9.43, 1.24, 46.98], [-11.92, -5.33, 46.81], [-9.71, 2.83, 47.04], [-8.7, -3.82, 46.27], [-9.88, 3.26, 45.47], [-9.15, -3.66, 44.76], [-10.34, -0.29, 44.83], [-10.76, -3.84, 44.56], [-12.0, -0.25, 44.3], [-8.74, -2.26, 44.08], [-12.35, 1.25, 43.87], [-11.95, -4.7, 43.92], [-9.21, 2.78, 43.07], [-12.05, -4.41, 42.34], [-9.54, 2.9, 41.49], [-9.71, -3.76, 41.3], [-11.14, 2.78, 41.24], [-11.31, -3.81, 41.04], [-12.03, 0.29, 40.93], [-8.78, 1.69, 40.73], [-12.33, 1.86, 40.64], [-11.69, -4.74, 39.78], [-12.43, 2.07, 39.04], [-12.02, -4.63, 38.19], [-10.1, 2.72, 38.01], [-10.55, -0.74, 37.95], [-7.66, -3.33, 37.74], [-11.44, -3.23, 37.64], [-15.3, 0.17, 37.44], [-8.67, 2.33, 37.35], [-12.07, 1.74, 36.48], [-8.78, 2.55, 35.75], [-12.44, 1.83, 34.9], [-12.62, -4.67, 34.66], [-10.0, -4.33, 34.67], [-11.14, -0.87, 34.43], [-7.87, -2.78, 34.27], [-11.7, 0.61, 34.13], [-15.25, 0.81, 34.04], [-8.85, 2.29, 33.17], [-11.27, -5.05, 32.43], [-9.0, 2.41, 31.56], [-13.05, 1.5, 31.18], [-10.51, 2.15, 31.03], [-10.63, -4.5, 31.06], [-11.15, -0.37, 31.18], [-11.13, -2.97, 30.87], [-11.62, 1.05, 30.53], [-15.16, 0.64, 29.78], [-3.43, 4.92, 48.75], [-13.03, -4.23, 46.76], [-14.06, -0.78, 47.88], [-1.2, 1.53, 47.45], [-15.69, -0.8, 47.61], [-12.5, -2.76, 46.98], [-5.79, 2.67, 46.81], [-12.78, -1.17, 47.04], [-15.8, -1.82, 46.27], [-12.95, -0.74, 45.47], [-3.01, 4.34, 44.76], [-13.4, -4.29, 44.83], [-4.63, 4.16, 44.56], [-1.83, 1.75, 44.3], [-15.85, -0.26, 44.08], [-15.42, -2.75, 43.87], [-5.82, 3.31, 43.92], [-12.28, -1.22, 43.07], [-5.92, 3.6, 42.34], [-12.61, -1.1, 41.49], [-3.58, 4.25, 41.3], [-14.21, -1.22, 41.24], [-5.18, 4.19, 41.04], [-1.86, 2.29, 40.93], [-11.85, -2.31, 40.73], [-15.39, -2.15, 40.64], [-5.56, 3.26, 39.78], [-15.5, -1.93, 39.04], [-5.88, 3.37, 38.19], [-13.16, -1.28, 38.01], [-13.62, -4.75, 37.95], [-14.76, -1.33, 37.74], [-5.31, 4.77, 37.64], [-5.13, 2.17, 37.44], [-11.74, -1.67, 37.35], [-15.14, -2.27, 36.48], [-11.85, -1.45, 35.75], [-15.6, -2.16, 34.94], [-6.56, 3.12, 34.35], [-3.97, 3.7, 34.82], [-0.98, 1.19, 34.46], [-15.08, -0.76, 34.34], [-14.87, -3.37, 34.12], [-5.02, 2.78, 34.0], [-11.57, -1.89, 33.25], [-4.7, 3.0, 32.43], [-11.82, -1.75, 31.67], [-2.71, 3.63, 30.72], [-13.43, -1.78, 31.35], [-4.32, 3.58, 31.0], [-14.2, -4.31, 31.11], [-4.78, 5.13, 30.9], [-14.41, -2.8, 30.58], [-5.09, 2.7, 29.9]], "relaxed_positions_A": [[-4.62, 0.07, 7.52], [-8.85, 2.76, 7.25], [-6.84, -3.07, 9.13], [-6.84, -0.22, 9.32], [-4.41, 0.08, 11.59], [-8.82, 2.79, 11.51], [-10.68, 2.99, 13.58], [-6.79, -0.21, 13.58], [-4.34, -0.01, 15.66], [-8.81, 2.79, 15.66], [-10.68, 2.99, 17.75], [-6.79, -0.21, 17.75], [-4.34, -0.01, 19.84], [-8.81, 2.79, 19.84], [-10.68, 2.99, 21.93], [-6.79, -0.21, 21.93], [-4.3, 0.02, 24.1], [-8.75, 2.8, 23.93], [-6.63, -3.08, 26.08], [-6.78, -0.21, 26.14], [-4.57, -0.38, 28.13], [-8.78, 2.8, 28.0], [-0.3, 0.07, 7.52], [-4.53, 2.76, 7.25], [-6.56, 2.94, 9.13], [-2.52, -0.22, 9.32], [-0.09, 0.08, 11.59], [-4.5, 2.79, 11.51], [-6.36, 2.99, 13.58], [-2.47, -0.21, 13.58], [-4.06, 5.99, 15.66], [-4.49, 2.79, 15.66], [-6.36, 2.99, 17.75], [-2.47, -0.21, 17.75], [-4.06, 5.99, 19.84], [-4.49, 2.79, 19.84], [-6.36, 2.99, 21.93], [-2.47, -0.21, 21.93], [-17.28, -0.04, 24.06], [-4.46, 2.82, 24.0], [-6.63, 2.89, 26.22], [-2.49, -0.26, 26.34], [-12.62, -5.72, 28.67], [-4.43, 2.55, 27.96], [-13.26, 0.07, 7.52], [-13.45, -3.24, 7.25], [-2.24, 2.94, 9.13], [-15.48, -0.22, 9.32], [-13.05, 0.08, 11.59], [-13.42, -3.21, 11.51], [-2.04, 2.99, 13.58], [-15.43, -0.21, 13.58], [-12.98, -0.01, 15.66], [-13.41, -3.21, 15.66], [-2.04, 2.99, 17.75], [-15.43, -0.21, 17.75], [-12.98, -0.01, 19.84], [-13.41, -3.21, 19.84], [-2.04, 2.99, 21.93], [-15.43, -0.21, 21.93], [-13.0, -0.01, 24.06], [-13.45, -3.17, 24.02], [-15.29, -2.87, 26.12], [-15.35, -0.05, 26.11], [-12.6, 0.35, 28.28], [-13.4, -2.97, 28.2], [-8.94, 0.07, 7.52], [-9.13, -3.24, 7.25], [-11.16, -3.07, 9.13], [-11.16, -0.22, 9.32], [-8.73, 0.08, 11.59], [-9.1, -3.21, 11.51], [-10.96, -3.01, 13.58], [-11.11, -0.21, 13.58], [-8.66, -0.01, 15.66], [-9.09, -3.21, 15.66], [-10.96, -3.01, 17.75], [-11.11, -0.21, 17.75], [-8.66, -0.01, 19.84], [-9.09, -3.21, 19.84], [-10.96, -3.01, 21.93], [-11.11, -0.21, 21.93], [-8.67, 0.02, 23.99], [-9.05, -3.18, 23.92], [-10.9, -2.96, 25.94], [-11.03, -0.09, 26.05], [-8.57, -0.37, 28.33], [-9.11, -3.08, 27.91], [-6.5, 0.93, 48.73], [-6.91, 3.78, 46.73], [-3.89, 1.23, 47.86], [-8.32, 3.54, 47.43], [-5.52, 1.21, 47.59], [-2.33, -0.76, 46.96], [-8.86, -1.33, 46.78], [-2.61, 0.83, 47.02], [-5.64, 0.18, 46.25], [-2.78, 1.27, 45.45], [-6.08, 0.34, 44.74], [-7.27, 3.71, 44.8], [-7.7, 0.17, 44.53], [-8.94, 3.76, 44.28], [-5.68, 1.74, 44.06], [-5.25, -0.75, 43.85], [-8.89, -0.69, 43.89], [-2.11, 0.79, 43.04], [-8.99, -0.4, 42.31], [-2.44, 0.9, 41.46], [-6.65, 0.25, 41.28], [-4.04, 0.78, 41.22], [-8.25, 0.2, 41.01], [-4.93, -1.7, 40.9], [-1.68, -0.31, 40.71], [-5.23, -0.14, 40.62], [-8.63, -0.74, 39.75], [-5.33, 0.08, 39.02], [-8.96, -0.62, 38.17], [-3.0, 0.73, 37.98], [-7.49, 3.26, 37.93], [-4.6, 0.68, 37.72], [-8.38, 0.78, 37.61], [-8.2, -1.83, 37.41], [-1.57, 0.34, 37.33], [-4.97, -0.26, 36.46], [-1.68, 0.55, 35.73], [-5.36, -0.15, 34.89], [-9.54, -0.78, 34.52], [-6.96, -0.3, 34.69], [-8.18, 3.14, 34.34], [-4.78, 1.24, 34.33], [-4.59, -1.34, 34.12], [-8.09, -1.2, 33.94], [-1.33, 0.18, 33.21], [-7.98, -0.96, 32.34], [-1.57, 0.29, 31.62], [-5.72, 0.08, 31.41], [-3.14, 0.21, 31.26], [-7.3, -0.14, 31.1], [-8.42, 3.86, 31.1], [-8.01, 1.29, 30.93], [-4.43, -0.57, 30.66], [-7.41, -0.88, 29.68], [-9.57, -3.07, 48.73], [-9.97, -0.22, 46.73], [-6.96, -2.77, 47.86], [-11.38, -0.47, 47.43], [-8.59, -2.8, 47.59], [-9.44, 1.24, 46.96], [-11.93, -5.33, 46.78], [-9.72, 2.83, 47.02], [-8.7, -3.82, 46.25], [-9.89, 3.27, 45.45], [-9.15, -3.66, 44.74], [-10.34, -0.29, 44.8], [-10.77, -3.84, 44.53], [-12.0, -0.25, 44.28], [-8.75, -2.26, 44.06], [-12.36, 1.25, 43.85], [-11.96, -4.69, 43.89], [-9.22, 2.79, 43.04], [-12.06, -4.4, 42.31], [-9.55, 2.9, 41.46], [-9.72, -3.75, 41.28], [-11.15, 2.79, 41.22], [-11.32, -3.8, 41.01], [-12.03, 0.3, 40.9], [-8.79, 1.69, 40.71], [-12.33, 1.86, 40.62], [-11.7, -4.74, 39.75], [-12.44, 2.08, 39.02], [-12.02, -4.62, 38.17], [-10.1, 2.73, 37.98], [-10.56, -0.74, 37.93], [-7.66, -3.33, 37.72], [-11.44, -3.23, 37.61], [-15.3, 0.17, 37.41], [-8.68, 2.34, 37.33], [-12.08, 1.74, 36.46], [-8.78, 2.55, 35.73], [-12.45, 1.83, 34.87], [-12.63, -4.67, 34.64], [-10.02, -4.32, 34.67], [-11.15, -0.87, 34.39], [-7.87, -2.77, 34.27], [-11.71, 0.62, 34.11], [-15.26, 0.82, 34.01], [-8.84, 2.27, 33.15], [-11.28, -5.05, 32.41], [-9.0, 2.41, 31.54], [-13.06, 1.46, 31.16], [-10.52, 2.15, 31.04], [-10.64, -4.51, 31.02], [-11.15, -0.37, 31.15], [-11.12, -2.97, 30.85], [-11.62, 1.06, 30.48], [-15.23, 0.62, 29.78], [-3.44, 4.93, 48.73], [-13.04, -4.22, 46.73], [-14.06, -0.77, 47.86], [-1.21, 1.53, 47.43], [-15.7, -0.8, 47.59], [-12.51, -2.76, 46.96], [-5.79, 2.68, 46.78], [-12.79, -1.17, 47.02], [-15.81, -1.82, 46.25], [-12.95, -0.73, 45.45], [-3.02, 4.34, 44.74], [-13.41, -4.29, 44.8], [-4.63, 4.17, 44.53], [-1.83, 1.76, 44.28], [-15.85, -0.26, 44.06], [-15.43, -2.75, 43.85], [-5.82, 3.31, 43.89], [-12.28, -1.21, 43.04], [-5.92, 3.6, 42.31], [-12.61, -1.1, 41.46], [-3.59, 4.25, 41.28], [-14.21, -1.22, 41.22], [-5.18, 4.2, 41.01], [-1.86, 2.3, 40.9], [-11.85, -2.31, 40.71], [-15.4, -2.14, 40.62], [-5.56, 3.26, 39.75], [-15.51, -1.92, 39.02], [-5.89, 3.38, 38.17], [-13.17, -1.27, 37.98], [-13.63, -4.74, 37.93], [-14.77, -1.32, 37.72], [-5.31, 4.78, 37.61], [-5.13, 2.17, 37.41], [-11.75, -1.66, 37.33], [-15.15, -2.26, 36.46], [-11.85, -1.45, 35.73], [-15.6, -2.16, 34.91], [-6.56, 3.13, 34.36], [-3.97, 3.71, 34.8], [-0.99, 1.19, 34.42], [-15.08, -0.75, 34.33], [-14.88, -3.36, 34.1], [-5.03, 2.79, 33.98], [-11.59, -1.88, 33.22], [-4.72, 2.99, 32.42], [-11.83, -1.75, 31.62], [-2.71, 3.6, 30.73], [-13.43, -1.79, 31.31], [-4.32, 3.56, 30.97], [-14.18, -4.32, 31.11], [-4.8, 5.11, 30.89], [-14.41, -2.82, 30.53], [-5.09, 2.68, 29.87]], "largest_force_eV_per_A": 0.063}, "notes_on_the_results": {"warnings": ["The slab of SiO₂ carries a field. The values are less sure for that.", "Alone, the slab of SiO₂ has states deep in its gap, as a face that isn't fully reconstructed does. Its bare levels, the dipole and the work may therefore be far from a real surface's, and so may the line-up where the crystals hardly bond.", "The joined cell has next to no gap in r²SCAN, so the offsets depend on how the states there are filled.", "Alone, the slab of SiO₂ has rearranged, moving an atom of O by 2.0 Å. Its bare levels are that slab's, and the work is measured against it.", "The joined cell is the search's own, and wasn't started again from the lower bare film, so it may not be the lowest. A lower one would have a higher work, and could have another line-up and dipole.", "The comparison with measurements had each search's own bare slabs and joined cell, so it doesn't test a work that is found this way.", "The comparison with measurements had no search of the whole zone, and took every spin–orbit shift from r²SCAN, so it doesn't test how the edges of GeTe are found here."], "why_null": "Values of valence_offset_eV, conduction_offset_eV, work_of_separation_J_per_m2, interface_dipole_eV and alignment that aren't known to be sound are left out."}, "run_times": ["structure search with the learned potential PET-MAD and D3 (250 atoms): 631 s on 16 vCPUs (Intel Xeon).", "r²SCAN+rVV10 potentials and edges of a bulk crystal in our DFT code, 2 runs (2 to 9 atoms): 8 to 11 s each on 16 vCPUs (AMD EPYC).", "HSE06 band edges of a bulk crystal in our DFT code, 2 runs (2 to 9 atoms): 11 to 16 s each on 16 vCPUs (AMD EPYC).", "r²SCAN+rVV10 relaxation of a slab in our DFT code, 3 runs (88 to 250 atoms): 199 to 1,614 s each on 16 vCPUs (AMD EPYC, Intel Xeon).", "r²SCAN+rVV10 single point of a slab in our DFT code, 3 runs (88 to 250 atoms): 109 to 1,175 s each on 16 vCPUs (AMD EPYC).", "r²SCAN+rVV10 relaxation of the film that starts from the table's slab in our DFT code (162 atoms): 158 s on 16 vCPUs (Intel Xeon).", "r²SCAN+rVV10 single point of the film that starts from the table's slab in our DFT code (162 atoms): 97 s on 16 vCPUs (Intel Xeon).", "HSE06 band edges of GeTe, at listed points and over the zone, in our DFT code (2 atoms): 11 s on 16 vCPUs (AMD EPYC).", "HSE06 band edges of GeTe over the zone, without and with spin–orbit coupling, each started from r²SCAN, in our DFT code (2 atoms): 110 s on 16 vCPUs (Intel Xeon).", "HSE06 band edges of SiO₂, at listed points and over the zone, in our DFT code (9 atoms): 8 s on 16 vCPUs (AMD EPYC)."]}